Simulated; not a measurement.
{"formula": "Sr4GaNbO8", "space_group": "P2_1/c", "property": "band gap", "method": {"name": "HSE06, without phonons or spin–orbit coupling, but for the values that name the coupling", "program": "dft"}, "notes": ["Coordinates of k are in the reciprocal axes of the conventional cell."], "values": {"band_gap_eV": 4.75, "gap_type": "indirect, but nearly direct", "valence_top_at": "Γ", "conduction_bottom_at": "zone-boundary point k = (0.5, 0, 0)", "least_direct_gap_eV": 4.77, "least_direct_gap_at": "Γ", "band_gap_with_spin_orbit_eV": 4.75}, "structure": {"cell": {"a": 7.213, "b": 5.822, "c": 19.943, "beta": 97.84}, "sites": [["Sr", "4e", 0.0025, 0.2488, 0.3629], ["Sr", "4e", 0.2054, 0.2224, 0.0468], ["Sr", "4e", 0.3591, 0.7156, 0.29], ["Sr", "4e", 0.4722, 0.7473, 0.0993], ["Ga", "4e", 0.2383, 0.7174, 0.9436], ["Nb", "4e", 0.1612, 0.2374, 0.2116], ["O", "4e", 0.0061, -0.0025, 0.2568], ["O", "4e", 0.0463, 0.6981, 0.373], ["O", "4e", 0.1601, 0.6997, 0.5252], ["O", "4e", 0.2538, 0.0979, 0.443], ["O", "4e", 0.2853, 0.0331, 0.6634], ["O", "4e", 0.2995, 0.5113, 0.6805], ["O", "4e", 0.3178, 0.2218, 0.7951], ["O", "4e", 0.4513, 0.6603, 0.4186]], "relaxed_in": "r²SCAN", "starting_structure": "a guess, made by putting other elements into another crystal's structure, and relaxing or resizing it with learned potentials"}, "ground_state": {"method": "r²SCAN", "program": "dft", "energy_above_hull_meV_per_atom": 0, "band_gap_eV": 3.71, "magnetic_order": "none"}, "notes_on_the_results": {"notes": ["Spin–orbit coupling doesn't change the gap in r²SCAN on this structure, and so is taken not to change HSE06's."], "on_the_method": {"known_error": "In our tests on 35 oxides of early transition metals to which it gave over 4 eV, HSE06's gap was always wider than the measured one, mostly an edge of absorption, by 1.0 eV on average."}}, "run_times": {"this_property": ["HSE06 single point with band energies (56 atoms, 8 k-points, bands at 5 k-points): 43 s on 32 vCPUs (AMD EPYC).", "r²SCAN+SOC single point with band energies (56 atoms, 12 k-points, with a search for the band edges over many further k-points): 57 s on 16 vCPUs (AMD EPYC).", "Together these used 38 vCPU-minutes.", "Of these, the runs added for a study of the band edges with spin–orbit coupling (methods run: r²SCAN+SOC) used 15 vCPU-minutes.", "A calculation may also rest on runs that weren't added for it."]}}